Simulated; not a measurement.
{"material": "Pnma P₂O₅(100) on P2/c MgWO₄(110)", "family": "junctions of semiconductors and insulators", "design": {"substrate": "MgWO4", "film": "P2O5", "fit": 1}, "method": "One abrupt interface between two stoichiometric slabs in vacuum, at 0 K, with the film strained to the substrate. Indices are on the axes of each space group's standard setting. Each crystal was relaxed beforehand in r²SCAN+rVV10 in VASP. The learned potential PET-MAD ranked its faces and endings, and with D3 chose the arrangement, and but for magnetic metals and some other magnets set the film's thinning and inner displacements and each slab's far face, which DFT holds as they are. r²SCAN+rVV10 in our DFT code (PAW, 480 eV, dipole correction) relaxed up to 6 Å on each side of the interface, and the same atoms of each slab alone, for up to three pairs of endings. The values are those of the pair with the highest work of separation less the cost of its two cuts, which is the potential's less what the bare slabs gain in DFT. Band edges are those of the unstrained bulk crystals in HSE06, plus any spin–orbit shift from r²SCAN in VASP, lined up by the atoms' potentials in each slab's middle, and followed to the interface along any field there.", "check_against_measurements": {"summary": "The valence offsets were compared with published measurements on 103 pairs, whatever face was measured, and the conduction offsets on 40, many of them derived from measured gaps. They were 0.91 and 0.93 eV off (root mean square). Half of the valence offsets were within 0.38 eV, but 19 missed by over 1 eV, and the worst by 3.9 eV. Sorted afterwards, those with a face that is said to be made neutral by a partly filled plane, or with a warning of a field, did no better than predicting no change, and those with a gap of over 6 eV were about 1.2 eV off. The work and the dipole are unchecked. About a fifth of the library was added after this comparison: most of its magnets, ordered alloys and semimetals, every crystal of over 24 atoms, and those with Pr, Nd or a noble gas.", "properties": {"valence offset": {"bar": "missed, with a mean error in a change of 0.92 eV, against a bar of 0.35 and 1.76 for predicting no change", "least_change_taken_as_resolved": "0.95 eV"}, "conduction offset": {"bar": "missed, with a mean error in a change of 0.70 eV, against a bar of 0.35 and 1.42 for predicting no change", "least_change_taken_as_resolved": "0.95 eV"}}}, "warnings": ["Only those faces of P₂O₅ that have small cells were tried, so it may have one of lower energy.", "Nothing tests how far the two crystals would react in time, or whether this interface could be grown. Other faces, endings or oxygen contents can give very different values."], "substrate": {"formula": "MgWO4", "space_group": "P2/c", "lattice_lengths_A": [4.658, 5.651, 4.908], "face": "(110)", "cells_in_the_ending": 1, "outer_planes_before_relaxing": "MgWO₂, O₂ at 0.8 Å, O₂ at 2.0 Å, MgWO₂ at 2.7 Å", "on_the_relaxed_bare_face": "each element's outermost atom lies at a depth of 0.0 Å for O, 0.7 Å for Mg and 0.8 Å for W", "hse06_gap_eV": 4.81, "r2scan_rvv10_gap_without_spin_orbit_coupling_eV": 3.78, "spin_orbit_coupling_included": true, "bare_ionisation_energy_eV": 8.39, "bare_electron_affinity_eV": 3.57}, "film": {"formula": "P2O5", "space_group": "Pnma", "lattice_lengths_A": [9.046, 4.888, 7.095], "face": "(100)", "cells_in_the_ending": 1, "outer_planes_before_relaxing": "O, P at 1.4 Å, O₃ at 1.7 Å, PO at 2.6 Å", "on_the_relaxed_bare_face": "each element's outermost atom lies at a depth of 0.0 Å for O and 1.3 Å for P", "note": "The lattice lengths are the unstrained crystal's, and the bare levels the strained film's.", "hse06_gap_eV": 7.61, "r2scan_rvv10_gap_without_spin_orbit_coupling_eV": 6.35, "spin_orbit_coupling_included": false, "bare_ionisation_energy_eV": 10.93, "bare_electron_affinity_eV": 3.32}, "fit": "1 cell of P₂O₅(100) on 1 of MgWO₄(110), with [010] along [001], in 35.9 Å² and 128 atoms; the film is strained by +3.2% and +0.4% in the plane and −1.0% along its normal", "values": {"valence_offset_eV": -2.95, "conduction_offset_eV": -0.16, "work_of_separation_J_per_m2": 0.51, "shortest_distance_across_A": 2.05, "interface_dipole_eV": -0.41, "alignment": "staggered (type II), with the lower conduction edge in P₂O₅ and the higher valence edge in MgWO₄"}, "standard_errors": {"work_of_separation_J_per_m2": 0.04, "valence_offset_eV": 0.39, "conduction_offset_eV": 0.39, "interface_dipole_eV": 0.18, "shortest_distance_across_A": 0.01}, "definitions": {"valence_offset_eV": "The film's valence edge less the substrate's.", "conduction_offset_eV": "The film's conduction edge less the substrate's.", "work_of_separation_J_per_m2": "The energy to part the interface into two relaxed slabs, with the film still strained.", "shortest_distance_across_A": "The shortest distance between an atom of the substrate and one of the film.", "interface_dipole_eV": "How far joining raises the film's levels against the substrate's, from where a common vacuum level puts them.", "standard_errors": "Rough allowances for tied endings, a field in a slab, charge in r²SCAN's bands or a semimetal's gap on the k-mesh. They aren't statistical, and leave out the method's own error."}, "search": ["the learned potential PET-MAD, with D3's dispersion, relaxed 32 placings of 2 pairs of endings, and has a work of separation of 0.62 J/m² for this one", "MgWO₄ ends, before relaxing and in one cell of its face, in MgWO₂, O₂ at 0.8 Å, O₂ at 2.0 Å, MgWO₂ at 2.7 Å", "P₂O₅ ends, before relaxing and in one cell of its face, in O, P at 1.4 Å, O₃ at 1.7 Å, PO at 2.6 Å"], "other_endings": ["in the same DFT with MgWO₄ ending in O, O at 1.1 Å, MgWO₂ at 1.8 Å, MgWO₂ at 2.8 Å (the cut goes through a plane of O₂, and leaves it partly filled, with O), which ranks 0.01 J/m² behind: valence offset −2.17 eV, conduction offset +0.62 eV, dipole −0.78 eV and work of separation 0.60 J/m², with a bare ionisation energy of 9.53 eV for MgWO₄ and O–Mg nearest across (its joined cell's furthest atom, of O, moved 0.39 Å)", "another pair of endings ties with the first, in this ranking or in the potential's alone, so its values could have come first"], "bonding": "shortest distance across 2.05 Å (O–Mg, the film's atom first); contacts within 1.17 times their covalent radii and 0.7 Å of both atoms' shortest: O–Mg 2.8 per nm² at 2.05 Å", "structure": {"cell_A": [[4.908, 0.0, 0.0], [-0.036, 7.323, 0.0], [0.0, 0.0, 56.0]], "symbols": "O O Mg W O O O O W Mg O O O O Mg W O O O O W Mg O O O O Mg W O O O O W Mg O O O O Mg W O O O O W Mg O O O O Mg W O O O O W Mg O O O O Mg W O O O O W Mg O O O P O O O O P P O O O O P O O P O O O O P P O O O O P O O P O O O O P P O O O O P O O P O O O O P P O O O O P O", "substrate_atoms": 72, "positions_from_the_learned_potential_A": [[4.14, 1.62, 7.37], [3.62, 5.77, 7.28], [3.89, 3.64, 7.94], [3.62, 0.05, 8.09], [1.95, 0.4, 8.48], [0.7, 4.31, 8.58], [4.42, 7.08, 9.65], [2.92, 3.34, 9.68], [1.34, 4.27, 10.22], [1.28, 0.54, 10.35], [2.04, 5.9, 10.48], [0.42, 2.38, 10.52], [4.67, 4.61, 11.26], [3.01, 1.11, 11.35], [3.74, 6.41, 11.51], [3.78, 2.71, 11.57], [2.24, 3.67, 12.06], [0.56, 0.01, 12.23], [4.51, 2.61, 13.21], [2.83, 6.28, 13.34], [1.28, 7.26, 13.85], [1.3, 3.54, 13.9], [2.05, 1.55, 14.08], [0.38, 5.35, 14.11], [4.67, 0.25, 14.91], [3.0, 4.04, 14.95], [3.75, 2.05, 15.12], [3.73, 5.66, 15.17], [2.18, 6.64, 15.68], [0.54, 2.99, 15.82], [4.47, 5.57, 16.8], [2.83, 1.92, 16.94], [1.28, 2.89, 17.45], [1.26, 6.5, 17.49], [2.02, 4.51, 17.67], [0.38, 0.99, 17.71], [4.64, 3.21, 18.5], [2.96, 7.0, 18.54], [3.72, 5.02, 18.72], [3.73, 1.3, 18.76], [2.18, 2.28, 19.27], [0.51, 5.95, 19.41], [4.47, 1.21, 20.4], [2.8, 4.88, 20.53], [1.24, 5.86, 21.04], [1.26, 2.14, 21.09], [2.02, 0.15, 21.26], [0.34, 3.95, 21.3], [4.6, 6.17, 22.1], [2.96, 2.64, 22.13], [3.72, 0.66, 22.31], [3.7, 4.26, 22.36], [2.15, 5.24, 22.87], [0.51, 1.59, 23.0], [4.44, 4.18, 23.97], [2.79, 0.51, 24.14], [1.24, 1.46, 24.63], [1.24, 5.1, 24.73], [2.0, 3.07, 24.86], [0.32, 6.91, 24.93], [4.6, 1.8, 25.7], [2.95, 5.62, 25.74], [3.72, 3.63, 25.9], [3.67, 7.24, 26.02], [2.14, 0.85, 26.54], [0.52, 4.45, 26.55], [4.39, 7.17, 27.62], [2.99, 3.71, 27.74], [1.31, 4.08, 28.13], [1.19, 0.63, 28.33], [1.25, 5.58, 29.05], [0.68, 2.55, 28.83], [0.12, 1.75, 48.72], [0.22, 2.34, 47.41], [1.5, 3.25, 47.17], [3.97, 3.36, 47.04], [0.22, 6.26, 47.17], [0.23, 1.35, 46.16], [2.68, 3.4, 46.12], [0.2, 7.09, 45.99], [2.62, 4.96, 45.84], [2.65, 2.46, 45.02], [1.43, 6.96, 45.0], [3.86, 6.95, 45.03], [2.64, 6.01, 44.67], [0.2, 4.24, 44.26], [2.65, 5.54, 43.3], [0.2, 3.77, 42.88], [1.4, 2.82, 42.54], [3.89, 2.82, 42.55], [0.22, 0.06, 42.52], [0.19, 4.85, 41.73], [2.65, 2.75, 41.58], [0.18, 6.42, 41.45], [2.66, 1.18, 41.29], [2.65, 3.71, 40.51], [1.42, 6.48, 40.48], [3.84, 6.48, 40.48], [2.66, 0.11, 40.15], [0.2, 1.93, 39.78], [2.67, 0.61, 38.78], [0.2, 2.42, 38.41], [1.41, 3.37, 38.07], [3.9, 3.37, 38.06], [0.18, 6.14, 38.04], [0.21, 1.35, 37.26], [2.65, 3.43, 37.1], [0.18, 7.1, 36.97], [2.64, 5.0, 36.81], [2.65, 2.47, 36.03], [1.43, 7.03, 36.01], [3.84, 7.04, 36.01], [2.64, 6.08, 35.68], [0.22, 4.34, 35.26], [2.63, 5.62, 34.29], [0.19, 3.88, 33.89], [1.38, 2.93, 33.47], [3.87, 2.96, 33.56], [0.2, 0.13, 33.55], [0.12, 4.95, 32.72], [2.66, 2.84, 32.55], [0.24, 6.5, 32.47], [2.71, 1.25, 32.34], [2.68, 3.68, 31.37], [1.58, 6.49, 31.63], [4.04, 6.72, 31.34], [2.72, 0.19, 31.19], [2.55, 0.71, 29.85]], "relaxed_positions_A": [[4.14, 1.62, 7.37], [3.62, 5.77, 7.28], [3.89, 3.64, 7.94], [3.62, 0.05, 8.09], [1.95, 0.4, 8.48], [0.7, 4.31, 8.58], [4.42, 7.08, 9.65], [2.92, 3.34, 9.68], [1.34, 4.27, 10.22], [1.28, 0.54, 10.35], [2.04, 5.9, 10.48], [0.42, 2.38, 10.52], [4.67, 4.61, 11.26], [3.01, 1.11, 11.35], [3.74, 6.41, 11.51], [3.78, 2.71, 11.57], [2.24, 3.67, 12.06], [0.56, 0.01, 12.23], [4.51, 2.61, 13.21], [2.83, 6.28, 13.34], [1.28, 7.26, 13.85], [1.3, 3.54, 13.9], [2.05, 1.55, 14.08], [0.38, 5.35, 14.11], [4.67, 0.25, 14.91], [3.0, 4.04, 14.95], [3.75, 2.05, 15.12], [3.73, 5.66, 15.17], [2.18, 6.64, 15.68], [0.54, 2.99, 15.82], [4.47, 5.57, 16.8], [2.83, 1.92, 16.94], [1.28, 2.89, 17.45], [1.26, 6.5, 17.49], [2.02, 4.51, 17.67], [0.38, 0.99, 17.71], [4.64, 3.21, 18.5], [2.96, 7.0, 18.54], [3.72, 5.02, 18.72], [3.73, 1.3, 18.76], [2.18, 2.28, 19.27], [0.51, 5.95, 19.41], [4.47, 1.21, 20.4], [2.8, 4.88, 20.53], [1.24, 5.86, 21.04], [1.26, 2.14, 21.09], [2.02, 0.15, 21.26], [0.34, 3.95, 21.3], [4.6, 6.17, 22.1], [2.96, 2.64, 22.13], [3.72, 0.66, 22.31], [3.7, 4.26, 22.36], [2.15, 5.24, 22.87], [0.51, 1.59, 23.0], [4.44, 4.18, 23.98], [2.8, 0.52, 24.15], [1.25, 1.48, 24.63], [1.24, 5.1, 24.71], [2.0, 3.09, 24.86], [0.32, 6.91, 24.93], [4.62, 1.81, 25.72], [2.93, 5.63, 25.76], [3.71, 3.64, 25.89], [3.68, 7.23, 26.0], [2.16, 0.88, 26.52], [0.49, 4.48, 26.58], [4.39, 7.17, 27.62], [2.96, 3.69, 27.75], [1.29, 4.08, 28.15], [1.15, 0.75, 28.23], [1.24, 5.54, 29.14], [0.63, 2.57, 28.88], [0.13, 1.7, 48.64], [0.23, 2.29, 47.34], [1.51, 3.19, 47.09], [3.98, 3.31, 46.96], [0.22, 6.21, 47.09], [0.24, 1.29, 46.08], [2.69, 3.34, 46.04], [0.21, 7.04, 45.91], [2.63, 4.9, 45.77], [2.66, 2.41, 44.94], [1.44, 6.9, 44.93], [3.87, 6.89, 44.95], [2.65, 5.96, 44.6], [0.21, 4.19, 44.18], [2.66, 5.48, 43.22], [0.2, 3.72, 42.81], [1.41, 2.76, 42.47], [3.9, 2.76, 42.47], [0.22, 0.0, 42.45], [0.2, 4.8, 41.66], [2.66, 2.69, 41.5], [0.19, 6.36, 41.37], [2.67, 1.13, 41.22], [2.66, 3.66, 40.43], [1.43, 6.43, 40.4], [3.85, 6.43, 40.41], [2.67, 0.05, 40.07], [0.21, 1.88, 39.7], [2.68, 0.55, 38.7], [0.21, 2.37, 38.33], [1.42, 3.32, 37.99], [3.91, 3.32, 37.99], [0.19, 6.08, 37.97], [0.22, 1.29, 37.19], [2.66, 3.38, 37.03], [0.19, 7.05, 36.9], [2.65, 4.95, 36.74], [2.66, 2.42, 35.95], [1.44, 6.98, 35.93], [3.85, 6.98, 35.93], [2.64, 6.03, 35.59], [0.24, 4.29, 35.17], [2.65, 5.56, 34.21], [0.2, 3.84, 33.79], [1.4, 2.9, 33.37], [3.88, 2.93, 33.48], [0.19, 0.08, 33.48], [0.13, 4.92, 32.64], [2.68, 2.81, 32.44], [0.25, 6.47, 32.38], [2.74, 1.24, 32.24], [2.72, 3.68, 31.29], [1.62, 6.47, 31.6], [4.06, 6.7, 31.24], [2.73, 0.15, 31.08], [2.53, 0.69, 29.76]], "largest_force_eV_per_A": 0.037}, "run_times": ["structure search with the learned potential PET-MAD and D3 (128 atoms): 692 s on 16 vCPUs (AMD EPYC).", "r²SCAN+rVV10 potentials and edges of a bulk crystal in our DFT code, 2 runs (12 to 28 atoms): 5 to 7 s each on 16 vCPUs (AMD EPYC).", "HSE06 band edges of a bulk crystal in our DFT code (12 atoms): 13 s on 16 vCPUs (AMD EPYC).", "HSE06 band edges of a bulk crystal in our DFT code (28 atoms): 6 s on 60 vCPUs (AMD EPYC).", "r²SCAN+rVV10 relaxation of a slab in our DFT code, 5 runs (56 to 128 atoms): 37 to 445 s each on 16 vCPUs (AMD EPYC).", "r²SCAN+rVV10 single point of a slab in our DFT code, 5 runs (56 to 128 atoms): 26 to 96 s each on 16 vCPUs (AMD EPYC, Intel Xeon)."]}